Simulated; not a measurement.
{"reaction": "Cu(P(CH3)3)(acac) + SiH2Cl2 → Cu(P(CH3)3)Cl + SiH2ClOC(CH3)(CHC(CH3)(O))", "what": "Exchange of ligands in the gas: acac on Cu changes places with Cl on the Si of SiH2Cl2.", "abbreviations": {"acac": "acetylacetonate, C5H7O2"}, "about": "One reaction of two uncharged molecules in the gas. The first is a precursor for atomic layer or chemical vapour deposition, a fragment of one or the product of its earlier exchanges, and the other a co-reactant, etchant, by-product or radical that it may meet. Such reactions run where doses overlap, and are only analogues of those on a surface. The reaction was listed by rule, so the same pair may react faster in another way, and its molecules may never have been made. Each is taken as a monomer, though some, such as BH3 and many of Al's, dimerise. Formulas show which atoms are joined, and no multiple bonds.", "method": {"program": "PySCF 2.15.1, in Gaussian basis sets with density fitting. Elements beyond Kr have scalar-relativistic core potentials, and lighter ones no relativity.", "search": "The learned potential OrbMol-v2 searched each molecule's shapes, conformers and spins. It sought the path from random guesses with the bonds half made, and by drawing the free molecules together, and followed each saddle down on both sides. Isomers of one complex are taken to interconvert freely.", "structures": "The lowest few forms of each molecule and the lowest path's saddles were relaxed in ωB97X-D3(BJ), in def2-TZVP with def2-SVP on C and H. So were that path's intermediates, and the reactants' complex and the deepest one where the potential binds them by over 34 kJ/mol, in one whole spin. That functional also gave the harmonic vibrations (by finite differences), the dipoles, the Mayer bond orders and the Hirshfeld charges, whose free atoms are spherical, spin-restricted Hartree–Fock ones.", "energies": "Single points on those structures in def2-TZVPD, with no counterpoise correction. ωB97M-V is the main method, and each molecule has the spin that is lowest in it. Open shells are unrestricted, and so is a singlet saddle, pair's complex or molecule with a partly filled d shell, where ωB97X-D3(BJ) finds that lower. Those states were tested for stability only in that functional, from which the others start. The d⁰ molecules of Cr, Ru and Os were tested too, unless a doubt says otherwise, but are taken as open shells only where all four functionals prefer that by 8 kJ/mol or more, since exact exchange favours it. Other singlet molecules are restricted and untested. r²SCAN has no exact exchange, and usually puts barriers too low. Spin–orbit coupling is left out, but for the levels of free O, OH and halogen atoms, which are from separate first-order PBE0 runs in our DFT code.", "thermal_terms": "Ideal gases at 1 bar, of rigid rotors with unscaled harmonic vibrations, each in one conformer. The entropy of modes under about 100 cm⁻¹ is damped by Grimme's formula. All the methods share these terms.", "rates": "Transition-state theory from the free reactants over each saddle, with Eckart's tunnelling. That is in series with their meeting, as hard spheres 5 Å across, and with the products' parting, by detailed balance with such a meeting (or for a single product, with its falling apart at kT/h). They're forward rates, in the limit of high pressure, with any complex in a steady state. An error of 10 kJ/mol changes one eightfold at 300 °C. The shared entropies' error can be tenfold too, and isn't in the spread."}, "known_errors": ["Against measurements on small molecules, ωB97M-V missed three of our five marks. Its reaction enthalpies are off by 7 kJ/mol on average (8%) in 27 cases with no transition metal, which passed, and by 20 (24%) in 14 with one, which missed. Its 16 rates of abstraction are off threefold on average, which passed. Its 12 other rates are off twentyfold, and their changes between like cases by 106%, which missed. The worst are its only two of transition metals: Ti(NMe2)4 with NH3 is ten million times too slow, for no known reason, and Fe(CO)4 with H2, which changes spin, 20,000 times too fast. Its 20 activation energies are off by 7 kJ/mol (42%), which missed. In that order CCSD(T), which lacks that Ti case, is off by 6%, 16%, elevenfold, eightfold and 21%. Four more cases have no calculated rate. Nearly all the rates are of silanes and germanes, and none is of Mo, W, Ru, Rh or Ir, nor of an exchange between centres, a silylation, an addition to an oxo or a transfer of O.", "In 47 random cases with a rate, most of them small, a separate search from other random starts gave one over ten times higher in 1 (2%), by 300,000 times, and over ten times lower in 2.", "DFT refines only the potential's lowest saddle for a stage, unless that fails. "], "molecules": {"Cu(P(CH3)3)(acac)": {"spin": "singlet", "reacting_bonds": ["Cu–O 1.99 Å, order 0.41; summed over that group's 2 donor atoms, 0.83"], "charges_e": ["Cu +0.29"], "dipole_D": 3.92, "symmetry_number": 1}, "SiH2Cl2": {"spin": "singlet", "reacting_bonds": ["Si–Cl 2.04 Å, order 1.18"], "charges_e": ["Si +0.35"], "dipole_D": 1.23, "symmetry_number": 2}, "Cu(P(CH3)3)Cl": {"spin": "singlet", "reacting_bonds": ["Cu–Cl 2.11 Å, order 0.97"], "charges_e": ["Cu +0.21"], "dipole_D": 9.49, "symmetry_number": 3}, "SiH2ClOC(CH3)(CHC(CH3)(O))": {"spin": "singlet", "reacting_bonds": ["Si–O 1.72 Å, order 0.87; summed over that group's 2 donor atoms, 1.38"], "charges_e": ["Si +0.35"], "dipole_D": 7.0, "symmetry_number": 1}}, "reaction_enthalpy_at_298_K_kJ_mol": {"ωB97M-V": -34.4, "PW6B95-D3(BJ)": -35.9, "PBE0-D3(BJ)": -31.8, "r²SCAN-D4": -21.8, "range": "14.1 kJ/mol, 46% of their mean size", "signs": "agree"}, "of_which_zero_point_kJ_mol": 4.5, "reaction_entropy_at_298_K_J_mol_K": -8.8, "ωB97M-V_reaction_free_energy_at_1_bar_kJ_mol": {"100 °C": -31.4, "200 °C": -30.8, "300 °C": -30.2, "400 °C": -29.6}, "paths": [{"whole_spin": "singlet", "tries": 224, "path": "The lowest found. A lower one may exist.", "stages": [{"saddle_between": "the reactants' complex and the products' complex, by descents on the potential, whose saddle is like this one", "imaginary_mode_cm-1": "70i", "enthalpy_over_the_free_reactants_at_298_K_kJ_mol": {"ωB97M-V": 2.8, "PW6B95-D3(BJ)": -2.7, "PBE0-D3(BJ)": 4.5, "r²SCAN-D4": 13.8, "range": "16.5 kJ/mol, of values near zero", "signs": "differ"}, "of_which_zero_point_kJ_mol": 6.2, "entropy_at_298_K_J_mol_K": -202.2, "parting": ["Cu–O 2.02 Å, order 0.37; summed over that group's 2 donor atoms, 0.49", "Si–Cl 2.30 Å, order 0.74"], "forming": ["Cu–Cl 2.54 Å, order 0.26", "Si–O 1.80 Å, order 0.73"], "charge_on_the_first_reactants_atoms_e": 0.36, "structure_Å": "Cu 0.00 0.00 0.00; C 4.09 0.19 1.44; H 4.36 0.20 2.51; H 4.80 -0.48 0.93; H 4.17 1.20 1.03; C 2.68 -0.33 1.27; O 1.85 0.40 0.70; C 2.42 -1.66 1.76; H 3.29 -2.23 2.10; C 1.21 -2.30 1.80; C 1.12 -3.75 2.19; H 0.66 -4.32 1.37; H 0.47 -3.87 3.07; H 2.11 -4.17 2.40; O 0.08 -1.69 1.51; C -3.22 0.54 -1.02; H -3.63 0.61 0.00; H -3.87 1.10 -1.71; H -3.21 -0.52 -1.31; P -1.52 1.18 -1.06; C -1.74 2.95 -0.69; H -2.07 3.06 0.36; H -0.78 3.46 -0.79; H -2.48 3.41 -1.36; C -1.15 1.17 -2.84; H -1.92 1.70 -3.42; H -1.08 0.13 -3.18; H -0.17 1.65 -3.01; Cl -0.51 -2.25 -1.05; Si -1.45 -2.50 1.04; H -2.36 -1.35 0.90; H -1.60 -3.00 2.44; Cl -2.39 -4.25 0.30"}], "lowest_complexes_found": [{"what": "the products' complex", "enthalpy_over_the_free_reactants_at_298_K_kJ_mol": {"ωB97M-V": -94.5, "PW6B95-D3(BJ)": -97.4, "PBE0-D3(BJ)": -91.0, "r²SCAN-D4": -77.8, "range": "19.6 kJ/mol, 22% of their mean size", "signs": "agree"}, "entropy_at_298_K_J_mol_K": -186.9, "parting": ["Cu–O 2.87 Å, order 0.00", "Si–Cl 4.38 Å, order 0.00"], "forming": ["Cu–Cl 2.13 Å, order 0.85", "Si–O 1.72 Å, order 0.86; summed over that group's 2 donor atoms, 1.50"], "charge_on_the_first_reactants_atoms_e": 0.53}, {"what": "the reactants' complex", "enthalpy_over_the_free_reactants_at_298_K_kJ_mol": {"ωB97M-V": -37.2, "PW6B95-D3(BJ)": -42.8, "PBE0-D3(BJ)": -35.8, "r²SCAN-D4": -25.4, "range": "17.4 kJ/mol, 49% of their mean size", "signs": "agree"}, "entropy_at_298_K_J_mol_K": -191.2, "parting": ["Cu–O 1.99 Å, order 0.42; summed over that group's 2 donor atoms, 0.63", "Si–Cl 2.09 Å, order 1.03"], "forming": ["Cu–Cl 3.35 Å, order 0.00", "Si–O 2.00 Å, order 0.46"], "charge_on_the_first_reactants_atoms_e": 0.29}]}], "rates": {"°C": [100, 200, 300, 400], "log10_rate_constant_cm3_per_molecule_and_s": {"ωB97M-V": [-17.5, -17.3, -17.1, -17.0], "PW6B95-D3(BJ)": [-16.7, -16.7, -16.6, -16.6], "PBE0-D3(BJ)": [-17.7, -17.5, -17.3, -17.2], "r²SCAN-D4": [-19.0, -18.5, -18.1, -17.9], "range": [2.3, 1.8, 1.5, 1.3]}, "ωB97M-V_log10_chance_per_collision": [-7.9, -7.8, -7.6, -7.6], "ωB97M-V_limited_at_300_°C_by": "a saddle", "ωB97M-V_tunnelling_factor_at_the_highest_saddle": [1.0, 1.0, 1.0, 1.0]}, "doubts": ["Some of these results are doubtful; see the notes after them."], "notes_on_the_results": {"doubts": ["Its highest saddle lies below the free reactants in electronic energy, where transition-state theory overstates the rate. No barrier was sought on the way into the complex before it."]}, "run_times": ["search over shapes, conformers and spins, with the learned potential OrbMol-v2 (28 atoms): 76 s on 16 vCPUs (AMD EPYC).", "ωB97X-D3(BJ) relaxations and vibrations, and single points in four functionals, in PySCF (28 atoms): 3,054 s on 16 vCPUs (AMD EPYC).", "search over shapes, conformers and spins, with the learned potential OrbMol-v2, 3 runs (5 to 18 atoms): 13 to 80 s each on 4 vCPUs (AMD EPYC, Intel Xeon).", "ωB97X-D3(BJ) relaxations and vibrations, and single points in four functionals, in PySCF (5 atoms): 66 s on 4 vCPUs (AMD EPYC).", "ωB97X-D3(BJ) relaxations and vibrations, and single points in four functionals, in PySCF, 2 runs (15 to 18 atoms): 779 to 1,026 s each on 8 vCPUs (AMD EPYC, Intel Xeon).", "search for a reaction's path, with the learned potential OrbMol-v2, 2 runs (33 atoms): 1,823 to 2,426 s each on 16 vCPUs (Intel Xeon).", "ωB97X-D3(BJ) saddle search and vibrations, and single points in four functionals, in PySCF (33 atoms): 4,096 s on 32 vCPUs (AMD EPYC).", "ωB97X-D3(BJ) relaxation of a complex, its vibrations, and single points in four functionals, in PySCF, 2 runs (33 atoms): 5,735 to 6,128 s each on 32 vCPUs (AMD EPYC)."]}